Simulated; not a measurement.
{"material": "P6₃/mmc Zr(0001) on I-42d CdSnAs₂(110)", "family": "metals on semiconductors and insulators", "design": {"substrate": "CdSnAs2", "film": "Zr", "fit": 1}, "method": "One abrupt interface between two stoichiometric slabs in vacuum, at 0 K, with the film strained to the substrate. Indices are on the axes of each space group's standard setting. Each crystal was relaxed beforehand in r²SCAN+rVV10 in VASP. The learned potential PET-MAD ranked its faces and endings, and with D3 chose the arrangement, and but for magnetic metals and some other magnets set the film's thinning and inner displacements and each slab's far face, which DFT holds as they are. r²SCAN+rVV10 in our DFT code (PAW, 480 eV, dipole correction) relaxed up to 6 Å on each side of the interface, and the same atoms of each slab alone, for up to three pairs of endings. The values are those of the pair with the highest work of separation less the cost of its two cuts, which is the potential's less what the bare slabs gain in DFT. Band edges are those of the unstrained bulk crystals in HSE06, plus any spin–orbit shift from r²SCAN in VASP, lined up by the atoms' potentials in each slab's middle, and followed to the interface along any field there.", "check_against_measurements": {"summary": "The barriers were compared with published measurements on 249 pairs, whatever face was measured and with a pair's two barriers related by its measured gap, and were 0.45 eV off for electrons and 0.53 for holes (root mean square), with the largest misses on wide gaps. Their differences between two substrates under one metal beat predicting none, though for electrons only narrowly without the gaps of over 5 eV, but those between two metals on one substrate didn't: they were 0.44 eV off against 0.38, though 70% of those measured at 0.2 eV or more had the right sign. The works were compared with those of 62 pairs, mostly from liquid drops on ceramics or glass and then raised by 28% (the median by which the solid metals' calculated surface energies exceed their liquids' measured surface tensions), and were 0.76 J/m² too high on average, most of all on nitrides, SiC and diamond, and their differences were worse than predicting none (1.04 against 0.54 J/m²). The dipole is unchecked. Where two metals' barriers were calculated to differ by 0.65 eV or more, the measured difference was typically a third of that, so a ranking of metals is the calculation's, and may not hold in real contacts. The 25 electron barriers that were calculated at 0.6 eV or less, with 1.5 eV or more for holes, were 0.5 eV too low on average. About a fifth of the library was added after this comparison: most of its magnets, ordered alloys and semimetals, every crystal of over 24 atoms, and those with Pr, Nd or a noble gas. Eleven electron barriers with those metals, seven of them Cr's, were then 0.77 eV off, or 0.43 without Cr on BN, which was 2.2 eV too low. Three more were stopped unfinished.", "properties": {"electron barrier": {"bar": "missed, with an error in a change of substrate of 0.63 eV, against a bar of 0.40 and 1.31 for predicting no change", "least_change_taken_as_resolved": "0.65 eV"}, "hole barrier": {"bar": "missed, with an error in a change of substrate of 0.80 eV, against a bar of 0.40 and 1.71 for predicting no change", "least_change_taken_as_resolved": "0.8 eV"}}, "failed": {"a barrier's change between two metals on one substrate": "an error of 0.44 eV, against a bar of 0.40 and 0.38 for predicting no change", "work of separation": "an error in a change of 1.04 J/m², against a bar of 0.45 and 0.54 for predicting no change"}}, "known_limit": "Against measurements of liquid metals on crystals with a gap, this method's works of separation did worse than predicting no change. They are those of ideal, clean faces, and can be many times the measured ones, above all on diamond, SiC and nitrides. Our DFT code often warns that a k-mesh, which is shifted off Γ, lacks the crystal's symmetry. For 107 bulk crystals with that warning, the HSE06 gaps were within 0.1 eV of VASP's. Its effect on the slabs is untested.", "warnings": ["Nothing tests how far the two crystals would react in time, or whether this interface could be grown. Other faces, endings or oxygen contents can give very different values."], "caution": "Some of these results are doubtful; see the notes after them.", "substrate": {"formula": "CdSnAs2", "space_group": "I-42d", "lattice_lengths_A": [6.121, 6.121, 11.989], "face": "(110)", "cells_in_the_ending": 1, "outer_planes_before_relaxing": "CdSnAs₂, CdSnAs₂ at 2.2 Å", "on_the_relaxed_bare_face": "each element's outermost atom lies at a depth of 0.0 Å for As, 0.9 Å for Cd and 0.9 Å for Sn", "hse06_gap_eV": 0.19, "r2scan_rvv10_gap_without_spin_orbit_coupling_eV": 0.05, "spin_orbit_coupling_included": true, "bare_ionisation_energy_eV": 5.1, "bare_electron_affinity_eV": 4.91}, "film": {"formula": "Zr", "space_group": "P6_3/mmc", "lattice_lengths_A": [3.236, 3.236, 5.14], "face": "(0001)", "cells_in_the_ending": 1, "outer_planes_before_relaxing": "Zr, Zr at 2.6 Å", "note": "The lattice lengths are the unstrained crystal's, and the bare levels the strained film's.", "bare_work_function_eV": 4.33}, "fit": "11 cells of Zr(0001) on 2 of CdSnAs₂(110), with [5-4-10] along [1-10], in 103.8 Å² and 143 atoms; the film is strained by +4.8% and −0.8% in the plane and −1.6% along its normal", "values": {"electron_barrier_eV": -0.49, "hole_barrier_eV": 0.68, "work_of_separation_J_per_m2": 2.6, "shortest_distance_across_A": 2.64, "interface_dipole_eV": -0.09}, "standard_errors": {"electron_barrier_eV": 0.49, "hole_barrier_eV": 0.49, "interface_dipole_eV": 0.49}, "definitions": {"electron_barrier_eV": "The substrate's conduction edge less the Fermi level.", "hole_barrier_eV": "The Fermi level less the substrate's valence edge.", "work_of_separation_J_per_m2": "The energy to part the interface into two relaxed slabs, with the film still strained.", "shortest_distance_across_A": "The shortest distance between an atom of the substrate and one of the film.", "interface_dipole_eV": "How far joining raises the film's levels against the substrate's, from where a common vacuum level puts them.", "standard_errors": "Rough allowances for tied endings, a field in a slab, charge in r²SCAN's bands or a semimetal's gap on the k-mesh. They aren't statistical, and leave out the method's own error."}, "search": ["the learned potential PET-MAD, with D3's dispersion, relaxed 32 placings, and has a work of separation of 2.64 J/m² for this one", "CdSnAs₂ ends, before relaxing and in one cell of its face, in CdSnAs₂, CdSnAs₂ at 2.2 Å", "Zr ends, before relaxing and in one cell of its face, in Zr, Zr at 2.6 Å"], "other_endings": [], "bonding": "shortest distance across 2.64 Å (Zr–As, the film's atom first); contacts within 1.17 times their covalent radii and 0.7 Å of both atoms' shortest: Zr–As 11.6 per nm² at 2.64–2.98 Å, Zr–Sn 5.8 per nm² at 2.79–3.36 Å, Zr–Cd 5.8 per nm² at 2.94–3.30 Å", "structure": {"cell_A": [[5.067, 7.018, 0.0], [-9.72, 7.018, 0.0], [0.0, 0.0, 48.0]], "symbols": "As Cd Sn As As Cd Sn As As Cd Sn As As Cd Sn As As Cd Sn As As Cd Sn As As Cd Sn As As Cd Sn As As Cd Sn As As Cd Sn As As Cd Sn As As Cd Sn As As Cd Sn As As Cd Sn As As Cd Sn As As Cd Sn As As Cd Sn As As Cd Sn As As Cd Sn As As Cd Sn As As Cd Sn As As Cd Sn As Zr Zr Zr Zr Zr Zr Zr Zr Zr Zr Zr Zr Zr Zr Zr Zr Zr Zr Zr Zr Zr Zr Zr Zr Zr Zr Zr Zr Zr Zr Zr Zr Zr Zr Zr Zr Zr Zr Zr Zr Zr Zr Zr Zr Zr Zr Zr Zr Zr Zr Zr Zr Zr Zr Zr", "substrate_atoms": 88, "positions_from_the_learned_potential_A": [[2.46, 6.3, 6.82], [2.22, 3.85, 7.68], [-2.75, 7.2, 7.68], [-0.15, 2.71, 7.09], [-1.07, 6.18, 9.37], [1.46, 6.98, 9.21], [-1.19, 3.55, 9.34], [-5.97, 9.63, 9.41], [0.03, 2.66, 11.51], [-2.34, 7.03, 11.56], [2.51, 3.5, 11.54], [2.56, 6.13, 11.51], [-5.98, 9.63, 13.67], [-1.16, 3.51, 13.69], [1.37, 7.02, 13.69], [-1.1, 6.16, 13.71], [2.6, 6.16, 15.83], [-7.19, 10.53, 15.85], [-2.33, 7.02, 15.85], [0.04, 2.62, 15.87], [-1.12, 6.13, 18.0], [1.37, 7.02, 18.02], [-1.16, 3.51, 18.02], [-5.96, 9.67, 18.04], [0.06, 2.65, 20.16], [-2.33, 7.02, 20.18], [-7.19, 10.53, 20.18], [2.57, 6.13, 20.2], [-5.98, 9.63, 22.33], [-1.16, 3.51, 22.35], [1.37, 7.02, 22.35], [-1.1, 6.16, 22.36], [2.56, 6.19, 24.53], [2.54, 3.58, 24.44], [-2.33, 6.98, 24.52], [0.08, 2.64, 24.55], [-1.27, 6.04, 26.76], [1.27, 6.91, 26.73], [-1.28, 3.37, 26.66], [-5.79, 9.85, 26.55], [-0.96, 2.62, 29.24], [-4.8, 13.53, 28.78], [-6.42, 10.36, 28.97], [2.02, 5.87, 29.09], [-4.93, 6.3, 6.82], [-5.17, 3.85, 7.68], [4.64, 7.2, 7.68], [-2.48, 9.73, 7.09], [-8.47, 6.18, 9.37], [-5.93, 6.98, 9.21], [-3.52, 10.57, 9.34], [1.42, 9.63, 9.41], [-2.3, 9.68, 11.51], [-0.01, 0.01, 11.56], [0.19, 10.52, 11.54], [-4.84, 6.13, 11.51], [1.41, 9.63, 13.67], [-3.49, 10.53, 13.69], [-6.02, 7.02, 13.69], [-8.49, 6.16, 13.71], [-4.8, 6.16, 15.83], [-4.86, 3.51, 15.85], [-9.72, 7.02, 15.85], [-2.29, 9.63, 15.87], [-3.45, 13.14, 18.0], [-6.02, 7.02, 18.02], [-3.49, 10.53, 18.02], [-3.63, 2.65, 18.04], [-2.26, 9.67, 20.16], [-4.65, 14.04, 20.18], [-4.86, 3.51, 20.18], [-4.82, 6.13, 20.2], [1.41, 9.63, 22.33], [-3.49, 10.53, 22.35], [-6.02, 7.02, 22.35], [-8.49, 6.16, 22.36], [-4.83, 6.18, 24.56], [-4.93, 3.58, 24.39], [-0.03, 0.03, 24.46], [-2.27, 9.61, 24.52], [-8.5, 6.23, 26.6], [-6.03, 7.23, 26.68], [-3.3, 10.62, 26.69], [1.34, 9.54, 26.47], [-2.13, 10.62, 29.15], [-2.94, 6.15, 28.79], [-4.25, 3.3, 28.86], [-5.8, 7.3, 29.4], [-2.36, 3.69, 41.18], [-2.77, 5.53, 38.79], [-2.37, 3.74, 36.2], [-2.69, 5.51, 33.75], [-2.39, 3.88, 31.16], [0.79, 4.33, 41.18], [0.38, 6.17, 38.79], [0.78, 4.38, 36.2], [0.44, 6.19, 33.54], [0.77, 4.31, 30.9], [1.75, 7.52, 41.18], [1.34, 9.36, 38.79], [1.74, 7.57, 36.2], [1.36, 9.34, 33.66], [1.85, 7.74, 31.0], [-6.74, 8.79, 41.18], [2.57, 3.62, 38.79], [-6.75, 8.84, 36.2], [2.51, 3.68, 33.69], [-6.81, 8.84, 31.38], [-5.78, 11.98, 41.18], [3.53, 6.81, 38.79], [-5.79, 12.03, 36.2], [3.49, 6.87, 33.69], [-5.8, 12.12, 31.25], [-0.17, 1.14, 41.18], [-0.58, 2.98, 38.79], [-0.18, 1.19, 36.2], [-0.53, 3.01, 33.64], [-0.08, 1.14, 31.29], [-4.55, 6.24, 41.18], [-4.96, 8.08, 38.79], [-4.56, 6.29, 36.2], [-4.96, 8.12, 33.72], [-4.43, 6.22, 31.36], [-3.59, 9.43, 41.18], [-4.0, 11.27, 38.79], [-3.6, 9.48, 36.2], [-3.95, 11.2, 33.53], [-3.76, 9.34, 30.93], [-7.7, 5.6, 41.18], [-8.11, 7.44, 38.79], [-7.71, 5.65, 36.2], [-8.11, 7.3, 33.7], [-7.64, 5.65, 30.96], [-1.4, 6.88, 41.18], [-1.81, 8.72, 38.79], [-1.41, 6.93, 36.2], [-1.91, 8.67, 33.65], [-1.36, 6.91, 31.26], [-0.44, 10.07, 41.18], [-5.92, 4.89, 38.79], [-0.45, 10.12, 36.2], [-5.94, 4.9, 33.67], [-0.52, 10.01, 31.33]], "relaxed_positions_A": [[2.46, 6.3, 6.82], [2.22, 3.85, 7.68], [-2.75, 7.2, 7.68], [-0.15, 2.71, 7.09], [-1.07, 6.18, 9.37], [1.46, 6.98, 9.21], [-1.19, 3.55, 9.34], [-5.97, 9.63, 9.41], [0.03, 2.66, 11.51], [-2.34, 7.03, 11.56], [2.51, 3.5, 11.54], [2.56, 6.13, 11.51], [-5.98, 9.63, 13.67], [-1.16, 3.51, 13.69], [1.37, 7.02, 13.69], [-1.1, 6.16, 13.71], [2.6, 6.16, 15.83], [-7.19, 10.53, 15.85], [-2.33, 7.02, 15.85], [0.04, 2.62, 15.87], [-1.12, 6.13, 18.0], [1.37, 7.02, 18.02], [-1.16, 3.51, 18.02], [-5.96, 9.67, 18.04], [0.06, 2.65, 20.16], [-2.33, 7.02, 20.18], [-7.19, 10.53, 20.18], [2.57, 6.13, 20.2], [-5.98, 9.63, 22.33], [-1.16, 3.51, 22.35], [1.37, 7.02, 22.35], [-1.1, 6.16, 22.36], [2.57, 6.18, 24.51], [2.54, 3.56, 24.45], [-2.32, 6.98, 24.53], [0.08, 2.63, 24.53], [-1.32, 6.03, 26.77], [1.26, 6.85, 26.74], [-1.26, 3.36, 26.67], [-5.78, 9.89, 26.58], [-0.92, 2.68, 29.25], [-4.77, 13.53, 28.8], [-6.53, 10.42, 28.98], [2.07, 5.88, 29.1], [-4.93, 6.3, 6.82], [-5.17, 3.85, 7.68], [4.64, 7.2, 7.68], [-2.48, 9.73, 7.09], [-8.47, 6.18, 9.37], [-5.93, 6.98, 9.21], [-3.52, 10.57, 9.34], [1.42, 9.63, 9.41], [-2.3, 9.68, 11.51], [-0.01, 0.01, 11.56], [0.19, 10.52, 11.54], [-4.84, 6.13, 11.51], [1.41, 9.63, 13.67], [-3.49, 10.53, 13.69], [-6.02, 7.02, 13.69], [-8.49, 6.16, 13.71], [-4.8, 6.16, 15.83], [-4.86, 3.51, 15.85], [-9.72, 7.02, 15.85], [-2.29, 9.63, 15.87], [-3.45, 13.14, 18.0], [-6.02, 7.02, 18.02], [-3.49, 10.53, 18.02], [-3.63, 2.65, 18.04], [-2.26, 9.67, 20.16], [-4.65, 14.04, 20.18], [-4.86, 3.51, 20.18], [-4.82, 6.13, 20.2], [1.41, 9.63, 22.33], [-3.49, 10.53, 22.35], [-6.02, 7.02, 22.35], [-8.49, 6.16, 22.36], [-4.83, 6.2, 24.56], [-4.95, 3.59, 24.4], [-0.02, 0.02, 24.47], [-2.28, 9.6, 24.53], [-8.47, 6.27, 26.6], [-5.99, 7.27, 26.72], [-3.29, 10.65, 26.71], [1.37, 9.48, 26.42], [-2.15, 10.62, 29.16], [-3.0, 6.15, 28.83], [-4.23, 3.04, 28.85], [-5.82, 7.24, 29.41], [-2.35, 3.69, 41.17], [-2.77, 5.53, 38.78], [-2.36, 3.74, 36.19], [-2.7, 5.52, 33.75], [-2.41, 3.89, 31.16], [0.8, 4.33, 41.17], [0.38, 6.17, 38.78], [0.79, 4.38, 36.19], [0.46, 6.17, 33.55], [0.75, 4.31, 30.97], [1.76, 7.52, 41.17], [1.34, 9.36, 38.78], [1.75, 7.57, 36.19], [1.35, 9.32, 33.66], [1.81, 7.73, 31.07], [-6.73, 8.79, 41.17], [2.57, 3.62, 38.78], [-6.74, 8.84, 36.19], [2.46, 3.67, 33.69], [-6.81, 8.84, 31.34], [-5.77, 11.98, 41.17], [3.53, 6.81, 38.78], [-5.78, 12.03, 36.19], [3.47, 6.9, 33.71], [-5.78, 12.15, 31.29], [-0.16, 1.14, 41.17], [-0.58, 2.98, 38.78], [-0.17, 1.19, 36.19], [-0.55, 3.04, 33.63], [-0.12, 1.14, 31.29], [-4.54, 6.24, 41.17], [-4.96, 8.08, 38.78], [-4.55, 6.29, 36.19], [-4.97, 8.16, 33.73], [-4.41, 6.25, 31.41], [-3.58, 9.43, 41.17], [-4.0, 11.27, 38.78], [-3.59, 9.48, 36.19], [-3.95, 11.18, 33.56], [-3.77, 9.35, 30.99], [-7.69, 5.6, 41.17], [-8.11, 7.44, 38.78], [-7.7, 5.65, 36.19], [-8.12, 7.28, 33.68], [-7.66, 5.64, 31.02], [-1.39, 6.88, 41.17], [-1.81, 8.72, 38.78], [-1.4, 6.93, 36.19], [-1.92, 8.68, 33.64], [-1.35, 6.91, 31.23], [-0.44, 10.07, 41.17], [-5.92, 4.89, 38.78], [-0.44, 10.12, 36.19], [-5.96, 4.89, 33.67], [-0.51, 10.02, 31.29]], "largest_force_eV_per_A": 0.03}, "notes_on_the_results": {"warnings": ["r²SCAN inverts CdSnAs₂'s bands, at least with spin–orbit coupling, so its shifts are those of its p and s levels at Γ, which were told apart once beforehand. Its edges are less sure for that.", "The Fermi level has reached r²SCAN's own conduction band, whose carriers hold it back, so the barriers are less sure. The edges are read just behind the relaxed atoms.", "A negative barrier's size isn't reliable, since the edges were corrected after the charge had settled, and the k-mesh misses the band's extremum. It means that there is little or no barrier, and that the other is about the gap.", "The joined cell has rearranged, moving an atom of As in CdSnAs₂ by 1.6 Å, and another search could end elsewhere."]}, "run_times": ["structure search with the learned potential PET-MAD and D3 (143 atoms): 218 s on 16 vCPUs (AMD EPYC).", "r²SCAN+rVV10 potentials and edges of a bulk crystal in our DFT code (8 atoms): 7 s on 16 vCPUs (AMD EPYC).", "HSE06 band edges of a bulk crystal in our DFT code (8 atoms): 13 s on 16 vCPUs (AMD EPYC).", "r²SCAN+rVV10 relaxation of a slab in our DFT code, 2 runs (88 to 143 atoms): 140 to 517 s each on 16 vCPUs (AMD EPYC).", "r²SCAN+rVV10 single point of a slab in our DFT code (143 atoms): 520 s on 60 vCPUs (Intel Xeon).", "r²SCAN+rVV10 single point of a slab in our DFT code (88 atoms): 143 s on 16 vCPUs (AMD EPYC).", "r²SCAN+rVV10 relaxation of a slab in our DFT code (55 atoms): 84 s on 16 vCPUs (AMD EPYC).", "r²SCAN+rVV10 single point of a slab in our DFT code (55 atoms): 182 s on 16 vCPUs (AMD EPYC)."]}